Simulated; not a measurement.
{"property": "energy of slip along a plane", "host": "ZnSe", "host_structure": "zinc-blende", "slip": "slip by 1/6[1 1 -2] on (1 1 1), in the glide set", "condition": "2×10²⁰ free holes per cm³", "series": ["The slip by 1/6[1 1 -2] on (1 1 1), in the glide set in zinc-blende ZnSe, by free carriers"], "definition": "It's the generalised stacking-fault energy: the excess over the perfect crystal, for each unit of area, as the crystal above a plane slips on that below. Its highest value is the unstable fault energy, and isn't a dislocation's Peierls barrier. On the straight path the atoms and the cell relax only along the normal. No atom relaxes along the vector, and the plane keeps its smallest cell, so a lower route may exist. The carriers have a uniform background of opposite charge in place of dopants, in the neutral crystal's lattice. The smearing weakens their binding, and a deep level can draw only on the carriers of this short cell.", "method": "r²SCAN, with plane waves and PAW, in a leaning periodic cell of 14 atoms with no vacuum, and one slip plane in its 23 Å. The learned potential PET-MAD mapped 99 shifts, up to 0.8 Å to either side of the straight path, in the unstrained neutral crystal. It found no route over 4% lower, and r²SCAN's top fell by under 2% when it was shaken and freed sideways. The plane waves faded out smoothly about a cutoff of 450 eV, with Gaussian smearing of 0.1 eV, and energies are taken to zero width. It was relaxed on 9×9×1 (generalised) k-points, and its energy is on 20×20×2 (generalised). The DFT code's search for lower electronic states ran on each final structure, and included magnetic ones. HSE06, PBEsol and LDA repeated the highest points and the end as single points on r²SCAN's structures, at 300, 300 and 300 eV. The structures were scaled by 0.994 for PBEsol and 0.983 for LDA, which brings the pure host to that functional's own volume. HSE06 took the coarser mesh, and its energies add r²SCAN's change from that to the finer one. There is no spin–orbit coupling, and no vibration or temperature. Neighbours are listed out to 2.99 Å, or to 1.22 times the nearest one's distance if that is more.", "known_errors": "The energy of slip hasn't been checked against measurements. Cells half as long again moved six curves' tops by 0.3% on average. A search on a wider grid, with about four times the points, found no lower unbroken path for any of 20 curves drawn at random. The effect of strain or of carriers hasn't been checked against measurements.", "geometry_r2SCAN": {"vector_in_the_printed_cells_ang": [2.003, 1.157, 0.0], "its_length_ang": 2.313, "gap_between_the_atomic_planes_ang": 0.818}, "straight_path": {"highest_energy_mJ_per_m2": {"r2SCAN": 677, "HSE06": 666, "PBEsol": 712, "LDA": 783}, "agreement": "The methods agree on the sign. They span 117, or 16% of their mean size.", "its_share_of_the_vector": 0.5, "steepest_slope_r2SCAN_GPa": 9.75, "curve_r2SCAN": {"share_of_the_vector": [0.1, 0.2, 0.3, 0.4, 0.5, 0.6, 0.7, 0.8, 0.9, 1.0], "energy_mJ_per_m2": [125, 346, 529, 641, 677, 643, 535, 356, 141, 18.7], "restoring_stress_GPa": [8.98, 9.29, 6.45, 3.17, 0.05, -3.05, -6.28, -9.06, -8.75, 0.0], "expansion_along_the_normal_ang": [0.05, 0.14, 0.21, 0.26, 0.28, 0.26, 0.22, 0.14, 0.07, 0.03], "shortest_distance_across_the_plane_ang": ["Se–Zn 2.38", "Se–Zn 2.34", "Se–Zn 2.33", "Se–Zn 2.32", "Se–Zn 2.32", "Se–Zn 2.32", "Se–Zn 2.33", "Se–Zn 2.34", "Se–Zn 2.38", "Se–Zn 2.46"]}, "at_the_highest_point_r2SCAN": {"on_the_coarser_mesh_mJ_per_m2": 678, "nearest_inequivalent_atoms": [{"element": "Se", "height_ang": -3.84, "neighbours_ang": "4 Zn at 2.452", "bader_charge_e": -0.82}, {"element": "Zn", "height_ang": -3.03, "neighbours_ang": "1 Se at 2.443, 3 Se at 2.452", "bader_charge_e": 0.85}, {"element": "Se", "height_ang": -0.58, "neighbours_ang": "2 Zn at 2.318, 1 Zn at 2.443", "bader_charge_e": -0.83}, {"element": "Zn", "height_ang": 0.58, "neighbours_ang": "2 Se at 2.318, 1 Se at 2.406", "bader_charge_e": 0.82}, {"element": "Se", "height_ang": 2.99, "neighbours_ang": "1 Zn at 2.406, 3 Zn at 2.459", "bader_charge_e": -0.83}, {"element": "Zn", "height_ang": 3.82, "neighbours_ang": "1 Se at 2.435, 3 Se at 2.459", "bader_charge_e": 0.84}], "cell_ang": [[4.007, 0.0, 0.0], [2.003, 3.47, 0.0], [-1.002, 1.735, 23.179]], "atoms_ang": ["Zn 2.003 1.157 0.337", "Se 2.003 1.157 2.785", "Zn 4.007 2.313 3.605", "Se 4.007 2.313 6.057", "Zn 2.003 3.470 6.868", "Se 2.003 3.470 9.311", "Zn 3.005 1.735 10.476", "Se 3.005 1.735 12.882", "Zn 1.002 2.892 13.716", "Se 1.002 2.892 16.151", "Zn 3.005 4.048 16.983", "Se 3.005 4.048 19.422", "Zn 3.005 1.735 20.249", "Se 3.005 1.735 22.693"]}}, "energy_at_the_straight_path's_end_mJ_per_m2": {"r2SCAN": 18.7, "HSE06": 12.5, "PBEsol": 19.3, "LDA": 22.7}, "perfect_crystal_r2SCAN": {"space_group": "F-43m (216)", "unstrained_cell_to_which_the_indices_refer": {"a_ang": 5.667, "b_ang": 5.667, "c_ang": 5.667, "alpha": 90.0, "beta": 90.0, "gamma": 90.0}, "bulk_modulus_at_fixed_shape_and_sites_GPa": 65, "unstrained_gap_eV": 1.88, "atoms": [{"element": "Zn", "neighbours_ang": "4 Se at 2.454", "bader_charge_e": 0.84}, {"element": "Se", "neighbours_ang": "4 Zn at 2.454", "bader_charge_e": -0.83}]}, "run_times": ["r²SCAN relaxation of the perfect crystal, in the DFT code (2 atoms): 9 s on 8 vCPUs (AMD EPYC).", "a search of paths of slip on the learned potential PET-MAD (8 atoms): 20 s on 16 vCPUs (AMD EPYC).", "r²SCAN single points of the perfect crystal, in the DFT code (14 atoms): 234 s on 8 vCPUs (Intel Xeon).", "r²SCAN relaxations and single points along a slip, in the DFT code, 2 runs (14 atoms): 314 to 3,033 s each on 16 vCPUs (Intel Xeon, Intel Xeon 6975P-C).", "HSE06 single points on r²SCAN's structures, in the DFT code (14 atoms): 376 s on 16 vCPUs (Intel Xeon 6975P-C).", "PBEsol search for the perfect crystal's volume, in the DFT code (2 atoms): 4 s on 8 vCPUs (AMD EPYC).", "PBEsol single points on r²SCAN's structures, in the DFT code (14 atoms): 170 s on 16 vCPUs (AMD EPYC 9755).", "LDA search for the perfect crystal's volume, in the DFT code (2 atoms): 4 s on 8 vCPUs (AMD EPYC).", "LDA single points on r²SCAN's structures, in the DFT code (14 atoms): 119 s on 16 vCPUs (Intel Xeon 6975P-C)."]}